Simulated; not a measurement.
{"formula": "Y7Co6Al7", "space_group": "P4/mbm", "property": "magnetic ground state among collinear orders", "method": {"name": "r²SCAN", "program": "dft", "known_error": "On metals of V to Ni other than oxides and halides in our tests, it told rightly whether a magnet has a net moment or is an antiferromagnet in 82 of 96, made strong magnets' net moments 14% too large on average, and gave moments to 13 of 22 that have no magnetic order. Its competing phases and elements may have used any of our builds. Put on one zero, their energies agreed within 0.13 meV per atom in nine of ten, but about one magnetic run in fifty ended in another state."}, "notes": ["The moments are spins alone, and a site's is that within a sphere whose radius is about 0.4 of its atom's shortest bond.", "A label such as Y1 counts that element's sites, in the structure's order.", "Moments that are too large can reverse the polarisation's sign, as they do in iron.", "In our tests r²SCAN made most magnetic metals' net moments too large, a few by over half. A weak moment can be several times too large, and even a large one may not be real."], "caution": "Some of these results are doubtful; see the notes after them.", "values": {"magnetic_order": "ferrimagnetic", "kind_of_order_is_decided_in_this_method": false, "net_moment_μB_per_formula_unit": 1.49, "magnetisation_T": 0.046, "site_moments_μB": {"Y1": -0.06, "Y2": -0.06, "Y3": -0.05, "Co1": [1.08, -1.14], "Co2": 0.74, "Al3": -0.03}, "spin_polarisation_at_fermi_level_percent": -6, "list_of_orders": [{"order": "spins opposed in none of the Co1–Co1 pairs at 2.84 Å, none of the Co2–Co2 pairs at 4.15 Å, none of the Co1–Co2 pairs at 4.49 Å, all at 4.71 Å and all of the Co2–Co2 pairs at 5.12 Å (0.2 to 0.9 μB on Co)", "energy_meV_per_magnetic_atom": -11.1}, {"order": "spins opposed in all of the Co1–Co1 pairs at 2.84 Å, all of the Co2–Co2 pairs at 4.15 Å, half of the Co1–Co2 pairs at 4.49 Å, half at 4.71 Å and half of the Co2–Co2 pairs at 5.12 Å", "energy_meV_per_magnetic_atom": -7.5}, {"order": "spins opposed in all of the Co1–Co1 pairs at 2.84 Å, all of the Co2–Co2 pairs at 4.15 Å, half of the Co1–Co2 pairs at 4.49 Å, half at 4.71 Å and all of the Co2–Co2 pairs at 5.12 Å", "energy_meV_per_magnetic_atom": -6.6}, {"order": "spins opposed in none of the Co1–Co1 pairs at 2.84 Å, none of the Co2–Co2 pairs at 4.15 Å, all of the Co1–Co2 pairs at 4.49 Å, all at 4.71 Å and none of the Co2–Co2 pairs at 5.12 Å (0.3 to 0.8 μB on Co)", "energy_meV_per_magnetic_atom": 0}]}, "structure": {"cell": {"a": 13.441, "c": 4.13}, "sites": [["Y", "2a", 0, 0, 0], ["Y", "4h", 0.1317, 0.6317, 0.5], ["Y", "8i", 0.0462, 0.2623, 0], ["Co", "4h", 0.4255, 0.9255, 0.5], ["Co", "8i", 0.1644, 0.7842, 0], ["Al", "2d", 0, 0.5, 0], ["Al", "4h", 0.2873, 0.7873, 0.5], ["Al", "8j", 0.0958, 0.8624, 0.5]], "relaxed_in": "r²SCAN", "starting_structure": "a guess, made by putting other elements into another crystal's structure, and relaxing or resizing it with learned potentials"}, "ground_state": {"method": "r²SCAN", "program": "dft", "energy_above_hull_meV_per_atom": 0}, "notes_on_the_results": {"notes": ["By their coarse meshes of k-points, the list's energies can be several meV off.", "The polarisation is averaged over about 0.1 eV, and is negative since it favours the minority spin.", "The magnetic order is undecided, since the lowest states are too close to rank with confidence. One of them has a net moment of 0.8 μB per formula unit, and the values are for another. Spins are parallel out to 2.28 Å, and opposed in all of the Co1–Co1 pairs at 2.83 Å.", "This is the lowest state found from 57 collinear starts. The list's distances and energies, per Co, are from rougher runs with fewer k-points, on the structure relaxed from parallel spins. The order that ends lowest has all of Co1–Co1 at 2.84 Å, none of Co2–Co2 at 4.15 Å, half of Co1–Co2 at 4.49 Å, half at 4.71 Å and none of Co2–Co2 at 5.12 Å opposed. With the two compared states relaxed and with the full k-points, this state lies 16.7 meV per Co below parallel spins. The order that is lowest in the list ends 5.5 meV per Co above this one. The list leaves out further states, from −4.9 up.", "In its magnetic order, a distortion shifts atoms by up to 0.01 Å, which is averaged out in the structure that is given.", "In the relaxed state with parallel spins, an ion's moment is under half of its size here, so that difference isn't a coupling of the spins."]}}